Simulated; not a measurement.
{"series": "Adsorption of the compounds MCl5 on amorphous Si₃N₄ with 4.3 NH₂ and 4.3 NH per nm²", "what_changes": "the central atom M", "about": "These values are gathered from the members' own records, and the series may have further members that aren't given here. A pair of members is compared in the methods that have both. The methods disagree on it if two put it in opposite orders, each by more than any stated margin, and it's otherwise too close to tell if one is within that margin. Signs are counted likewise. A percentage is null where the mean size is within the margin. Agreement between methods doesn't show that they're right.", "quantities": [{"quantity": "adsorption energy, in eV", "methods_and_checks": ["Plane-wave PAW DFT, with one adsorbate in a periodic slab's cell. A learned potential proposed the poses, r²SCAN+rVV10 relaxed the best, and the other functionals took its lowest structure, which they relaxed again on metals and left as it was elsewhere, so another form may be lower in them. Each value is for the lowest structure found in which the adsorbate stays whole, counted from the clean slab and the free adsorbate, and is negative for binding. A member that reacted in every start, or in effect in its lowest structure, is missing. Reactions weren't searched for and no barrier was calculated, so a member with no remark on a lower product may be only metastable too. Members can also differ in their cell, as each one's coverage shows, and unlike surfaces in their slab's thickness and in how fully they're ended."], "members": [{"member": "MoCl5", "note": "0.9 per nm²; Mo bonded to the surface's N at 1.88 Å, hydrogen-bonded, with 1 N–H bond of the slab opened; counted from a metastable form of the clean slab; its class is unchecked against measurements", "r²SCAN+rVV10": -2.49, "rev-vdW-DF2": -2.27, "RPBE-D3": -2.4, "HSE06-D3": -2.83, "ωB97M-V": -2.6}, {"member": "TaCl5", "note": "0.9 per nm²; Ta bonded to the surface's N at 2.02 Å, hydrogen-bonded, with 1 N–H bond of the slab opened; counted from a metastable form of the clean slab; its class is unchecked against measurements", "r²SCAN+rVV10": -1.99, "rev-vdW-DF2": -1.79, "RPBE-D3": -1.93, "HSE06-D3": -2.29, "ωB97M-V": -2.1}, {"member": "WCl5", "note": "0.9 per nm²; W bonded to the surface's N at 1.90 Å, hydrogen-bonded, with 1 N–H bond of the slab opened; counted from a metastable form of the clean slab; its class is unchecked against measurements", "r²SCAN+rVV10": -2.59, "rev-vdW-DF2": -2.38, "RPBE-D3": -2.51, "HSE06-D3": -2.95, "ωB97M-V": -2.71}], "agreement": {"margin": 0.05, "all methods": {"on_each_member's_sign": {"agree": 3, "disagree": 0}, "on_each_pair's_order": {"agree": 3, "disagree": 0}}, "rev-vdW-DF2 against r²SCAN+rVV10": {"on_each_member's_sign": {"agree": 3, "disagree": 0}, "on_each_pair's_order": {"agree": 3, "disagree": 0}, "mean_difference": 0.21, "mean_absolute_difference_as_percent_of_the_mean_size": 8.9, "mean_absolute_difference_in_changes_between_members_as_percent_of_their_mean_size": 3.3}, "RPBE-D3 against r²SCAN+rVV10": {"on_each_member's_sign": {"agree": 3, "disagree": 0}, "on_each_pair's_order": {"agree": 3, "disagree": 0}, "mean_difference": 0.0767, "mean_absolute_difference_as_percent_of_the_mean_size": 3.3, "mean_absolute_difference_in_changes_between_members_as_percent_of_their_mean_size": 5.0}, "HSE06-D3 against r²SCAN+rVV10": {"on_each_member's_sign": {"agree": 3, "disagree": 0}, "on_each_pair's_order": {"agree": 3, "disagree": 0}, "mean_difference": -0.333, "mean_absolute_difference_as_percent_of_the_mean_size": 14.1, "mean_absolute_difference_in_changes_between_members_as_percent_of_their_mean_size": 10.0}, "ωB97M-V against r²SCAN+rVV10": {"on_each_member's_sign": {"agree": 3, "disagree": 0}, "on_each_pair's_order": {"agree": 3, "disagree": 0}, "mean_difference": -0.113, "mean_absolute_difference_as_percent_of_the_mean_size": 4.8, "mean_absolute_difference_in_changes_between_members_as_percent_of_their_mean_size": 1.7}}}]}